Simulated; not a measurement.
{"formula": "C2H7CmO8S", "space_group": "P-1", "property": "magnetic ground state among collinear orders", "method": {"name": "r²SCAN+rVV10", "program": "dft", "known_error": "On compounds of Ce, Yb and the actinides in our tests, it told rightly whether a magnet has a net moment or is an antiferromagnet in 29 of 41, and gave moments to 30 of 43 that have no magnetic order."}, "notes": ["The moments are spins alone, and a site's is that within a sphere whose radius is about 0.4 of its atom's shortest bond.", "The values with spin–orbit coupling rest on a further run, with no atom moved and the spins started along c. All the others leave it out.", "Nearly all the compounds of Cm from which the hull is built are copies of like elements' compounds, so a missing competing phase is likelier than usual.", "The gap in r²SCAN+rVV10 is typically 20 to 30% too narrow, by our tests.", "With spin–orbit coupling a gap in r²SCAN+rVV10 is usually too narrow, so it needn't be nearer the real one than the gap without."], "caution": "Some of these results are doubtful; see the notes after them.", "values": {"magnetic_order": "ferromagnetic", "kind_of_order_is_decided_in_this_method": false, "net_moment_μB_per_formula_unit": 7.0, "magnetisation_T": 0.46, "site_moments_μB": {"Cm": 6.5}, "with_spin_orbit": {"sizes_of_spin_moments_μB": {"Cm": 6.32}, "net_spin_moment_μB_per_formula_unit": 6.84}, "without_it_on_the_same_k_points": {"sizes_of_spin_moments_μB": {"Cm": 6.5}, "net_spin_moment_μB_per_formula_unit": 7.0}, "list_of_orders": [{"order": "spins opposed in all of the Cm–Cm pairs at 4.17 Å, all at 5.73 Å and none at 6.25 Å", "energy_meV_per_magnetic_atom": -0.2}, {"order": "spins opposed in all of the Cm–Cm pairs at 4.17 Å, none at 5.73 Å and all at 6.25 Å", "energy_meV_per_magnetic_atom": -0.2}, {"order": "spins opposed in all of the Cm–Cm pairs at 4.17 Å, none at 5.73 Å and none at 6.25 Å", "energy_meV_per_magnetic_atom": -0.1}, {"order": "spins opposed in all of the Cm–Cm pairs at 4.17 Å, all at 5.73 Å and all at 6.25 Å", "energy_meV_per_magnetic_atom": -0.1}, {"order": "parallel spins", "energy_meV_per_magnetic_atom": 0}]}, "structure": {"cell": {"a": 6.754, "b": 6.876, "c": 8.609, "alpha": 68.41, "beta": 89.74, "gamma": 72.78}, "sites": [["Cm", "2i", 0.1201, 0.1472, 0.1335], ["H", "2i", 0.0722, 0.5202, 0.7078], ["H", "2i", 0.1138, 0.298, 0.4285], ["H", "2i", 0.1789, 0.8141, 0.509], ["H", "2i", 0.4048, 0.8134, 0.4516], ["H", "2i", 0.4936, 0.3183, 0.2715], ["H", "2i", 0.4175, 0.4551, 0.8363], ["H", "2i", 0.4448, 0.5473, 0.3372], ["C", "2i", 0.263, 0.6144, 0.1134], ["C", "2i", 0.4572, 0.4953, 0.2315], ["O", "2i", 0.0015, 0.3206, 0.3443], ["O", "2i", 0.1612, 0.9768, 0.7324], ["O", "2i", 0.1736, 0.8176, 0.0788], ["O", "2i", 0.1844, 0.5179, 0.041], ["O", "2i", 0.2076, 0.2426, 0.8411], ["O", "2i", 0.2552, 0.8699, 0.415], ["O", "2i", 0.317, 0.2501, 0.5723], ["O", "2i", 0.4935, 0.0482, 0.1705], ["S", "2i", 0.2985, 0.1039, 0.7438]], "relaxed_in": "r²SCAN+rVV10", "starting_structure": "a guess, made by putting other elements into another crystal's structure, with its cell estimated from like compounds, by learned potentials and a fit to DFT's volumes"}, "ground_state": {"method": "r²SCAN+rVV10", "program": "dft", "energy_above_hull_meV_per_atom": 33}, "notes_on_the_results": {"notes": ["By their coarse meshes of k-points, the list's energies can be several meV off.", "The lowest orders that were compared lie within 1 meV per magnetic atom of each other, so in this method the crystal would order only below about 10 K, if at all, unless other pairs of spins couple more strongly.", "The magnetic order is undecided, since the lowest states are too close to rank with confidence. One of them has opposed spins and no net moment, and the values are for another.", "No state is clearly lower than this one, of those found from 16 collinear starts. The list's distances and energies, per Cm, are from rougher runs with fewer k-points, on the structure relaxed from parallel spins. With the full k-points, and relaxed only where that promised a gain, the best other state lies 0.2 meV per Cm lower. That is so slight that parallel spins are shown by convention. The gap depends on the order: in r²SCAN+rVV10 and on the same k-points, another state, with opposed spins and no net moment, has a gap that is 0.23 eV wider. The list leaves out further states, from 0.0 up."]}}